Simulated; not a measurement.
{"subject": "Diffusion of B as an interstitial along the Σ5 (210)[001] symmetric tilt boundary of NiSi2 (fluorite)", "series": ["Interstitials diffusing along the Σ5 (210)[001] symmetric tilt boundary of NiSi2 (fluorite), in which the moving element changes", "Diffusion of B as an interstitial along grain boundaries of NiSi2 (fluorite), in which the boundary changes"], "method": "Plane-wave PAW r²SCAN, at a cutoff of 480 eV, with no spin–orbit coupling, zero-point energy, tunnelling or entropy. The periodic cell has 252 sites and one defect, 10.8 Å from its images. Its size is fixed, as are the atoms at its second boundary, 12.9 Å away. The perfect crystal's cell has 96 sites, and meshes that are about as dense. A learned potential proposed the defect's forms and the hops between them, some of several atoms at once, within about 4.5 Å of the boundary. An optimiser of ours then relaxed on r²SCAN's forces the forms that might be lowest, and the forms and saddles of the lowest routes, aiming at 0.03 eV/Å, on 3 k-points and with a Gaussian smearing of 0.25 eV. Those runs had no spin. Hops in which atoms pass from site to site in a ring round the cell, or that take an antisite about half its width from the rest of the defect, were left out. Each relaxed hop was traced from end to end, in steps that move no atom by more than about 1 Å, so a short one may have no points but its ends and its top. No frequencies were calculated. Each energy is a single point on 19 k-points, with a search for lower electronic states, extrapolated from a smearing of 0.15 eV. There the program solves a few k-points and interpolates to the rest, and the search's trials take a coarser mesh. The other methods are such single points on r²SCAN's deciding structures, on 19 k-points, scaled to their own volume of NiSi2: PBEsol (360 eV, lengths × 1.0007) and RPBE (360 eV, lengths × 1.0174). Lengths, charges and moments are r²SCAN's. A route is a chain of hops that carries B on without end, at least partly along the named direction, and its migration barrier is its highest point over that defect's lowest form. Each migration barrier counts from the lowest state in its own cell, so where the boundary binds the mover it can have a higher one than the crystal and still carry more.", "known_errors": "In random cases without a gap, a second search, twice as hard and on another potential, changed the easiest direction's value by 0.03 eV on average (2% of the mean value), and by over 0.1 eV in 4 of 32, and the other direction's by 0.02 eV on average (1% of the mean value), and by over 0.1 eV in 3 of 32. In tests, mostly of metals' grain boundaries, a new search in a cell of about twice the area changed the easiest direction's value by 0.15 eV on average (8% of the mean value), and by over 0.1 eV in 7 of 12, and the other direction's by 0.13 eV on average (6% of the mean value), and by over 0.1 eV in 3 of 11. One ordered boundary or interface at 0 K isn't a real one, which is more disordered and has many routes. ", "lab_check": "Too few measurements could be compared to pass or fail our migration barriers in conducting compounds. The mean error of r²SCAN was 1.56 eV for 3 loosely measured activation energies of guests in films of TiN (205% of their size, with all of ours too high). Such measurements disagree widely, and a film may have open gaps between its grains.", "clean_boundary": {"method": "r²SCAN", "crystal": "fluorite", "sigma": 5, "disorientation_deg": 36.87, "energy_J_m2": 0.953, "excess_volume_A": 0.22, "roomiest_hole_radius_A": 2.45, "roomiest_hole_radius_in_the_bulk_A": 2.33, "repeat_in_coincidence_cells": 2, "found_by": "A search of 6,243 trials on interatomic potentials, ranked by the learned PET-MAD, varied the grains' slide, the boundary's number of atoms and its repeat, at the crystal's composition. r²SCAN relaxed the lowest candidates, and this is the lowest of those that ended soundly, or the simplest that ties with it. Another form lies within 3% of its energy.", "parted_faces": "That work of separation is to the faces that its cut leaves. "}, "doubts": ["Some of these results are doubtful; see the notes after them."], "in_the_perfect_crystal": [{"defect": "B as an interstitial", "searched": {"PET-MAD": {"starts": 31, "forms": 5, "paths": 154}, "r²SCAN": {"forms": 5, "paths": 6, "further_tops_looked_at": 20}}, "forms": [{"form": "A", "B": {"neighbours_A": {"Ni": [1.9], "Si": [2.05, 2.05, 2.05, 2.06]}, "next_atom_beyond_those_A": 3.09, "Voronoi_volume_A3": 10.6, "Bader_charge_e": -1.68}, "atoms_between_sites": ["B", "Ni"], "host_atoms_well_off_their_sites": 1, "over_the_lowest_form_eV": {"r²SCAN": 0.0}}, {"form": "B", "B": {"neighbours_A": {"Ni": [1.89], "Si": [1.92, 1.92, 2.09, 2.09]}, "next_atom_beyond_those_A": 2.98, "Voronoi_volume_A3": 10.3, "Bader_charge_e": -1.97}, "over_the_lowest_form_eV": {"r²SCAN": 0.1}}, {"form": "C", "B": {"neighbours_A": {"Si": [1.93, 1.93, 2.42, 2.43, 2.46, 2.46], "Ni": [2.17, 2.18]}, "next_atom_beyond_those_A": 2.98, "Voronoi_volume_A3": 9.7, "Bader_charge_e": -1.61}, "over_the_lowest_form_eV": {"r²SCAN": 0.16}}], "main_hops": [{"hop": 1, "between_forms": ["B", "B"], "atoms_that_move_A": [["B", 1.91], ["Ni", 0.92]], "B_at_the_top": {"neighbours_A": {"Ni": [1.89], "Si": [1.91, 1.98, 1.98, 2.13]}, "next_atom_beyond_those_A": 3.07, "Voronoi_volume_A3": 10.1, "Bader_charge_e": -2.05}, "top_over_its_two_ends_eV": {"r²SCAN": [0.02, 0.02]}, "top_over_the_lowest_form_eV": {"r²SCAN": 0.12}}], "lowest_route_in_any_direction": {"hops_in_a_repeat": 3, "repeat_A": 3.8, "highest_hop": 2, "migration_barrier_eV": {"r²SCAN": 0.16, "PBEsol": 0.15, "RPBE": 0.18}}}], "at_the_boundary": [{"defect": "B as an interstitial", "searched": {"PET-MAD": {"starts": 201, "forms": 137, "paths": 603}, "r²SCAN": {"forms": 9, "paths": 8, "further_tops_looked_at": 7}}, "forms": [{"form": "A", "B": {"height_A": 0.14, "neighbours_A": {"Si": [1.98, 2.04, 2.05, 2.06, 2.07], "Ni": [2.09]}, "next_atom_beyond_those_A": 3.13, "Voronoi_volume_A3": 10.1, "Bader_charge_e": -2.53}, "over_the_lowest_form_eV": {"r²SCAN": 0.0}}, {"form": "B", "B": {"height_A": 0.26, "neighbours_A": {"Si": [1.96, 2.01, 2.04, 2.07, 2.07]}, "next_atom_beyond_those_A": 3.15, "Voronoi_volume_A3": 12.3, "Bader_charge_e": -2.57}, "atoms_between_sites": ["B", "Si"], "host_atoms_well_off_their_sites": 1, "over_the_lowest_form_eV": {"r²SCAN": 0.26}}, {"form": "C", "B": {"height_A": 0.27, "neighbours_A": {"Si": [1.97, 2.0, 2.02, 2.05, 2.08]}, "next_atom_beyond_those_A": 3.17, "Voronoi_volume_A3": 12.1, "Bader_charge_e": -2.6}, "atoms_between_sites": ["B", "Si", "Si"], "host_atoms_well_off_their_sites": 2, "over_the_lowest_form_eV": {"r²SCAN": 0.56}}, {"form": "D", "B": {"height_A": 0.1, "neighbours_A": {"Ni": [2.09, 2.24, 2.44], "Si": [2.16, 2.23, 2.3, 2.35]}, "next_atom_beyond_those_A": 3.0, "Voronoi_volume_A3": 11.9, "Bader_charge_e": -0.72}, "antisites": ["B on Si"], "atoms_between_sites": ["Si", "Si"], "host_atoms_well_off_their_sites": 2, "over_the_lowest_form_eV": {"r²SCAN": 0.93}}, {"form": "E", "B": {"height_A": 1.03, "neighbours_A": {"Ni": [1.96], "Si": [1.96, 1.99, 2.02, 2.32]}, "next_atom_beyond_those_A": 2.75, "Voronoi_volume_A3": 11.1, "Bader_charge_e": -1.79}, "atoms_between_sites": ["B", "Ni"], "host_atoms_well_off_their_sites": 1, "over_the_lowest_form_eV": {"r²SCAN": 0.95}}, {"form": "F", "B": {"height_A": 1.01, "neighbours_A": {"Si": [2.07, 2.19, 2.21, 2.29], "Ni": [2.18, 2.22, 2.38]}, "next_atom_beyond_those_A": 2.84, "Voronoi_volume_A3": 11.0, "Bader_charge_e": -0.96}, "over_the_lowest_form_eV": {"r²SCAN": 1.1}}, {"form": "G", "B": {"height_A": 1.02, "neighbours_A": {"Ni": [1.93], "Si": [1.96, 1.97, 2.03, 2.19]}, "next_atom_beyond_those_A": 3.18, "Voronoi_volume_A3": 11.3, "Bader_charge_e": -1.86}, "atoms_between_sites": ["B", "Ni", "Si", "Si"], "host_atoms_well_off_their_sites": 3, "over_the_lowest_form_eV": {"r²SCAN": 1.24}}], "main_hops": [{"hop": 1, "between_forms": ["F", "E"], "atoms_that_move_A": [["B", 1.95]], "B_at_the_top": {"height_A": 0.85, "neighbours_A": {"Si": [1.97, 2.01], "Ni": [2.0]}, "next_atom_beyond_those_A": 2.42, "Voronoi_volume_A3": 12.0, "Bader_charge_e": -1.24}, "top_over_its_two_ends_eV": {"r²SCAN": [0.44, 0.59]}, "top_over_the_lowest_form_eV": {"r²SCAN": 1.55}}, {"hop": 2, "between_forms": ["G", "E"], "atoms_that_move_A": [["Si", 1.7], ["Si", 1.54]], "Si_at_the_top": {"height_A": 0.2, "neighbours_A": {"Ni": [2.24], "Si": [2.27, 2.4]}, "next_atom_beyond_those_A": 2.82, "Voronoi_volume_A3": 17.0, "Bader_charge_e": 0.27}, "top_over_its_two_ends_eV": {"r²SCAN": [0.31, 0.6]}, "top_over_the_lowest_form_eV": {"r²SCAN": 1.55}}, {"hop": 3, "between_forms": ["G", "D"], "atoms_that_move_A": [["B", 2.36], ["Ni", 0.85]], "B_at_the_top": {"height_A": 0.9, "neighbours_A": {"Ni": [1.91], "Si": [1.95, 2.0, 2.03]}, "next_atom_beyond_those_A": 2.56, "Voronoi_volume_A3": 11.7, "Bader_charge_e": -1.64}, "top_over_its_two_ends_eV": {"r²SCAN": [0.56, 0.87]}, "top_over_the_lowest_form_eV": {"r²SCAN": 1.8}}, {"hop": 4, "between_forms": ["C", "B"], "atoms_that_move_A": [["Si", 2.38]], "Si_at_the_top": {"height_A": 0.37, "neighbours_A": {"B": [1.96], "Ni": [2.1], "Si": [2.22]}, "next_atom_beyond_those_A": 2.56, "Voronoi_volume_A3": 14.5, "Bader_charge_e": 1.06}, "top_over_its_two_ends_eV": {"r²SCAN": [1.29, 1.6]}, "top_over_the_lowest_form_eV": {"r²SCAN": 1.85}}], "lowest_route_along_[001]": {"hops_in_a_repeat": 8, "repeat_A": {"[001]": 2.69, "[1-20]": 6.02}, "highest_hop": 4, "migration_barrier_eV": {"r²SCAN": 1.85, "PBEsol": 1.71, "RPBE": 1.51}}, "lowest_route_along_[1-20]": {"hops_in_a_repeat": 8, "repeat_A": {"[001]": 2.69, "[1-20]": 6.02}, "highest_hop": 4, "migration_barrier_eV": {"r²SCAN": 1.85, "PBEsol": 1.71, "RPBE": 1.51}}}], "result": {"in the perfect crystal": {"migration_barrier_eV": {"r²SCAN": 0.16, "PBEsol": 0.15, "RPBE": 0.18}}, "along [001]": {"migration_barrier_eV": {"r²SCAN": 1.85, "PBEsol": 1.71, "RPBE": 1.51}}, "along [1-20]": {"migration_barrier_eV": {"r²SCAN": 1.85, "PBEsol": 1.71, "RPBE": 1.51}}, "segregation_energy_eV_negative_if_bound": {"r²SCAN": -3.56, "PBEsol": -3.22, "RPBE": -2.96}, "easiest_top_over_the_lowest_state_in_the_perfect_crystal_eV": {"r²SCAN": -1.71, "PBEsol": -1.51, "RPBE": -1.45}, "easiest_direction_less_the_perfect_crystal_eV": {"r²SCAN": 1.69, "PBEsol": 1.56, "RPBE": 1.32}, "agreement": "The methods agree on the sign. In r²SCAN, PBEsol and RPBE the migration barrier is higher along the boundary. They span 0.37 eV, or 22% of the largest.", "with_the_segregation_energy_counted": {"about": "That difference plus the segregation energy is the change in the activation energy of the flux that this defect carries, while it's dilute and in equilibrium with the perfect crystal. A strongly bound one soon fills its sites, and then gains less. Another defect may carry more.", "easiest_direction_less_the_perfect_crystal_eV": {"r²SCAN": -1.87, "PBEsol": -1.66, "RPBE": -1.63}, "agreement": "The methods agree on the sign. In r²SCAN, PBEsol and RPBE that flux has a lower activation energy along the boundary. They span 0.24 eV, or 13% of the largest."}, "log10_rates": {"about": "The common logarithm of (kT/h) exp(−E/kT), per second, with that migration barrier as E. The prefactor is assumed, and entropies and correlation are left out, so it may be off by a few powers of ten. It's for a defect that is already there.", "at_100_C": {"easiest direction": {"r²SCAN": -12.1, "PBEsol": -10.2, "RPBE": -7.5, "spread": 4.6}, "perfect crystal": {"r²SCAN": 10.7, "PBEsol": 10.9, "RPBE": 10.5, "spread": 0.4}}, "at_400_C": {"easiest direction": {"r²SCAN": -0.7, "PBEsol": 0.3, "RPBE": 1.8, "spread": 2.5}, "perfect crystal": {"r²SCAN": 11.9, "PBEsol": 12.0, "RPBE": 11.8, "spread": 0.2}}}}, "structures": {"of": "B as an interstitial, at the boundary, relaxed in r²SCAN", "cell_A": [[10.7722, 0.0, 0.0], [5.3861, 12.0437, 0.0], [0.0, 0.0, 25.7388]], "boundary_at_z_A": 12.87, "symbols": "Ni Si Si Si Si Ni Si Si Si Ni Ni Ni Si Si Si Si Ni Ni Si Si Si Ni Si Si Si Si Ni Si Si Si Ni Ni Ni Si Si Si Si Ni Ni Si Si Si Si Si Si Si Ni Ni Si Si Si Si Ni Ni Si Si Si Si Ni Ni Si Si Si Si Ni Ni Si Si Si Si Ni Ni Si Si Si Si Ni Ni Si Si Si Si Ni Ni Si Si Si Si Ni Ni Si Si Si Ni Si Si Si Si Ni Si Si Si Ni Ni Ni Si Si Si Si Ni Ni Si Si Si Si Ni Ni Si Si Si Si Ni Ni Si Si Si Si Ni Ni Si Si Si Si Ni Ni Si Si Si Si Ni Ni Si Si Si Si Ni Ni Si Si Si Si Ni Ni Si Si Si Si Ni Ni Si Si Si Si Ni Ni Si Si Si Si Ni Ni Si Si Si Si Ni Ni Si Si Si Si Ni Ni Si Si Si Si Ni Ni Si Si Si Si Ni Ni Si Si Si Ni Si Si Si Si Ni Si Si Si Ni Ni Ni Si Si Si Si Ni Ni Si Si Si Si Ni Ni Si Si Si Si Ni Ni Si Si Si Si Ni Ni Si Si Si Si Ni Ni Si Si Si Si Ni Ni Si Si Si Si Ni Ni B", "lowest_form_A": [[2.7, 5.97, 0.09], [1.38, 4.05, 0.1], [4.01, 4.06, 0.12], [-1.51, 4.12, 0.16], [4.1, 9.95, 0.28], [7.93, 6.08, 0.41], [1.2, 1.73, 1.26], [6.46, 7.84, 1.29], [1.62, 7.74, 1.3], [4.0, 7.81, 1.36], [-0.06, 3.63, 1.92], [2.58, 9.78, 1.99], [3.99, 5.5, 23.76], [6.82, 5.53, 23.78], [1.36, 5.6, 23.8], [-1.44, 5.64, 23.81], [2.78, 9.78, 24.13], [-0.1, 3.77, 24.14], [6.92, 7.82, 24.72], [3.88, 7.79, 24.83], [2.76, 2.06, 25.24], [10.78, 11.99, 0.09], [9.46, 10.07, 0.1], [12.09, 10.08, 0.12], [6.57, 10.14, 0.16], [12.18, 15.97, 0.28], [16.01, 12.1, 0.41], [9.27, 7.75, 1.26], [14.54, 13.86, 1.29], [9.7, 13.76, 1.3], [12.08, 13.83, 1.36], [8.02, 9.65, 1.92], [10.65, 15.8, 1.99], [12.07, 11.52, 23.76], [14.9, 11.56, 23.78], [9.44, 11.62, 23.8], [6.64, 11.66, 23.81], [10.86, 15.8, 24.13], [7.97, 9.79, 24.14], [15.0, 13.84, 24.72], [11.96, 13.81, 24.83], [10.84, 8.08, 25.24], [3.98, 5.64, 2.29], [1.37, 5.44, 2.3], [-1.4, 5.47, 2.36], [6.72, 5.47, 2.42], [0.0, 7.23, 3.01], [5.46, 7.24, 3.22], [4.02, 9.01, 3.59], [1.34, 3.0, 3.64], [4.01, 3.03, 3.69], [-1.32, 3.02, 3.73], [2.65, 4.86, 4.14], [5.4, 10.86, 4.2], [1.32, 6.62, 4.83], [-1.31, 6.6, 4.83], [4.04, 6.6, 4.87], [6.77, 6.6, 4.9], [2.68, 8.4, 5.48], [0.06, 2.38, 5.5], [4.02, 4.21, 5.98], [4.04, 10.2, 5.99], [1.37, 4.22, 6.0], [-1.33, 4.19, 6.0], [0.01, 5.98, 6.63], [5.39, 5.96, 6.67], [6.75, 7.75, 7.25], [1.38, 1.75, 7.27], [4.04, 7.76, 7.26], [1.36, 7.78, 7.27], [5.41, 9.58, 7.75], [2.71, 3.6, 7.77], [-1.32, 5.35, 8.42], [1.35, 5.37, 8.43], [6.73, 5.31, 8.46], [4.08, 5.34, 8.49], [0.02, 1.09, 9.04], [2.7, 7.12, 9.06], [6.75, 8.94, 9.54], [1.34, 2.96, 9.55], [4.06, 8.94, 9.62], [1.36, 8.98, 9.61], [0.01, 4.76, 10.24], [5.43, 4.71, 10.27], [1.41, 6.53, 10.88], [-1.43, 6.51, 10.91], [4.02, 6.43, 10.92], [6.82, 6.4, 10.93], [2.6, 2.26, 11.26], [5.44, 8.25, 11.26], [-1.54, 4.23, 11.84], [1.48, 4.24, 11.97], [2.59, 9.98, 12.36], [2.69, 6.06, 12.95], [3.98, 7.98, 12.97], [1.39, 7.98, 12.99], [6.83, 7.85, 13.02], [1.27, 2.08, 13.15], [-2.54, 5.98, 13.26], [4.15, 10.31, 14.12], [-1.07, 4.2, 14.15], [3.76, 4.3, 14.16], [1.38, 4.23, 14.23], [5.39, 8.4, 14.79], [2.81, 2.26, 14.86], [1.41, 6.39, 15.16], [4.0, 6.58, 15.18], [6.78, 6.58, 15.23], [-1.34, 6.57, 15.29], [5.38, 4.82, 15.88], [-0.07, 4.8, 16.09], [1.37, 3.04, 16.47], [4.02, 9.03, 16.54], [1.38, 9.01, 16.57], [6.7, 9.02, 16.61], [2.72, 7.17, 17.02], [-0.02, 1.18, 17.06], [4.06, 5.41, 17.7], [6.7, 5.43, 17.71], [1.34, 5.44, 17.75], [-1.38, 5.44, 17.78], [2.7, 3.64, 18.36], [5.32, 9.66, 18.37], [1.36, 7.82, 18.86], [1.34, 1.84, 18.87], [4.01, 7.82, 18.88], [6.71, 7.84, 18.88], [5.37, 6.05, 19.51], [-0.0, 6.08, 19.55], [-1.36, 4.29, 20.12], [4.01, 10.28, 20.14], [1.35, 4.27, 20.15], [4.02, 4.25, 20.16], [-0.03, 2.45, 20.63], [2.68, 8.44, 20.65], [6.71, 6.68, 21.3], [4.03, 6.66, 21.31], [-1.35, 6.72, 21.34], [1.31, 6.7, 21.37], [5.38, 10.95, 21.9], [2.68, 4.9, 21.95], [-1.38, 3.1, 22.41], [4.05, 9.08, 22.43], [1.31, 3.09, 22.51], [4.04, 3.05, 22.51], [5.38, 7.29, 23.11], [-0.04, 7.33, 23.14], [12.06, 11.66, 2.29], [9.44, 11.47, 2.3], [6.68, 11.49, 2.36], [14.8, 11.5, 2.42], [8.09, 13.25, 3.0], [13.54, 13.26, 3.22], [12.1, 15.04, 3.6], [9.42, 9.03, 3.64], [12.09, 9.05, 3.69], [6.76, 9.04, 3.73], [10.74, 10.89, 4.14], [13.48, 16.88, 4.2], [9.41, 12.65, 4.82], [6.77, 12.63, 4.82], [12.11, 12.62, 4.87], [14.84, 12.62, 4.9], [10.76, 14.42, 5.48], [8.14, 8.4, 5.5], [12.11, 10.24, 5.98], [12.13, 16.22, 5.99], [9.46, 10.24, 5.99], [6.76, 10.22, 6.0], [8.1, 12.02, 6.61], [13.46, 11.98, 6.67], [14.83, 13.77, 7.25], [9.45, 7.77, 7.27], [12.12, 13.79, 7.27], [9.44, 13.81, 7.29], [13.49, 15.6, 7.76], [10.79, 9.62, 7.76], [6.75, 11.38, 8.39], [9.44, 11.4, 8.4], [14.82, 11.34, 8.46], [12.15, 11.37, 8.5], [8.08, 7.11, 9.04], [10.78, 13.16, 9.08], [14.85, 14.96, 9.54], [9.42, 8.98, 9.55], [12.16, 14.97, 9.64], [9.42, 15.01, 9.64], [8.09, 10.79, 10.16], [13.5, 10.73, 10.26], [9.46, 12.56, 10.89], [6.66, 12.51, 10.93], [12.12, 12.48, 10.92], [14.9, 12.43, 10.94], [10.72, 8.28, 11.25], [13.58, 14.3, 11.27], [6.54, 10.21, 11.81], [9.63, 10.25, 11.92], [10.7, 15.99, 12.37], [10.78, 12.1, 12.92], [12.1, 14.02, 12.97], [9.46, 14.0, 12.99], [14.98, 13.94, 13.03], [9.45, 7.99, 13.12], [5.54, 11.94, 13.26], [12.27, 16.34, 14.13], [6.8, 10.27, 14.34], [11.83, 10.33, 14.18], [9.5, 10.27, 14.27], [13.53, 14.45, 14.78], [10.9, 8.26, 14.85], [9.48, 12.42, 15.17], [12.11, 12.63, 15.18], [14.86, 12.6, 15.23], [6.76, 12.61, 15.3], [13.45, 10.84, 15.88], [8.0, 10.84, 16.15], [9.45, 9.06, 16.46], [12.13, 15.06, 16.51], [9.46, 15.04, 16.56], [14.79, 15.05, 16.61], [10.81, 13.2, 17.01], [8.06, 7.2, 17.06], [12.13, 11.44, 17.7], [14.78, 11.46, 17.7], [9.44, 11.48, 17.77], [6.69, 11.48, 17.81], [10.79, 9.66, 18.36], [13.4, 15.68, 18.37], [9.44, 13.85, 18.86], [9.42, 7.86, 18.86], [12.09, 13.84, 18.87], [14.79, 13.87, 18.88], [13.45, 12.07, 19.5], [8.09, 12.11, 19.56], [6.72, 10.31, 20.12], [12.09, 16.31, 20.14], [9.43, 10.29, 20.15], [12.1, 10.27, 20.16], [8.05, 8.48, 20.62], [10.76, 14.46, 20.64], [14.79, 12.7, 21.3], [12.11, 12.69, 21.31], [6.73, 12.75, 21.34], [9.4, 12.72, 21.38], [13.46, 16.97, 21.9], [10.76, 10.92, 21.95], [6.7, 9.12, 22.41], [12.13, 15.1, 22.43], [9.38, 9.11, 22.51], [12.12, 9.07, 22.51], [13.46, 13.31, 23.11], [8.04, 13.36, 23.14], [8.03, 9.49, 13.0]], "top_of_the_easiest_route_A": [[2.7, 5.97, 0.09], [1.38, 4.05, 0.1], [4.01, 4.06, 0.12], [-1.51, 4.12, 0.16], [4.1, 9.95, 0.28], [7.93, 6.08, 0.41], [1.2, 1.73, 1.26], [6.46, 7.84, 1.29], [1.62, 7.74, 1.3], [4.0, 7.81, 1.36], [-0.06, 3.63, 1.92], [2.58, 9.78, 1.99], [3.99, 5.5, 23.76], [6.82, 5.53, 23.78], [1.36, 5.6, 23.8], [-1.44, 5.64, 23.81], [2.78, 9.78, 24.13], [-0.1, 3.77, 24.14], [6.92, 7.82, 24.72], [3.88, 7.79, 24.83], [2.76, 2.06, 25.24], [10.78, 11.99, 0.09], [9.46, 10.07, 0.1], [12.09, 10.08, 0.12], [6.57, 10.14, 0.16], [12.18, 15.97, 0.28], [16.01, 12.1, 0.41], [9.27, 7.75, 1.26], [14.54, 13.86, 1.29], [9.7, 13.76, 1.3], [12.08, 13.83, 1.36], [8.02, 9.65, 1.92], [10.65, 15.8, 1.99], [12.07, 11.52, 23.76], [14.9, 11.56, 23.78], [9.44, 11.62, 23.8], [6.64, 11.66, 23.81], [10.86, 15.8, 24.13], [7.97, 9.79, 24.14], [15.0, 13.84, 24.72], [11.96, 13.81, 24.83], [10.84, 8.08, 25.24], [3.99, 5.64, 2.29], [1.37, 5.44, 2.31], [-1.4, 5.47, 2.35], [6.72, 5.47, 2.42], [0.01, 7.23, 3.01], [5.46, 7.24, 3.22], [4.03, 9.01, 3.58], [1.35, 3.01, 3.64], [4.01, 3.03, 3.69], [-1.32, 3.01, 3.73], [2.66, 4.87, 4.15], [5.42, 10.86, 4.18], [1.34, 6.62, 4.82], [-1.31, 6.6, 4.83], [4.04, 6.6, 4.88], [6.77, 6.59, 4.9], [2.69, 8.4, 5.47], [0.08, 2.38, 5.49], [4.03, 4.22, 6.0], [4.06, 10.21, 5.96], [1.39, 4.21, 6.0], [-1.31, 4.19, 5.99], [0.02, 5.97, 6.63], [5.4, 5.96, 6.68], [6.77, 7.74, 7.25], [1.4, 1.76, 7.26], [4.05, 7.77, 7.26], [1.38, 7.75, 7.25], [5.43, 9.6, 7.72], [2.72, 3.6, 7.78], [-1.3, 5.35, 8.43], [1.36, 5.37, 8.43], [6.74, 5.31, 8.47], [4.1, 5.34, 8.54], [0.02, 1.11, 9.02], [2.72, 7.11, 9.06], [6.82, 8.96, 9.47], [1.35, 2.98, 9.57], [4.09, 8.93, 9.58], [1.4, 8.95, 9.56], [0.03, 4.78, 10.25], [5.44, 4.67, 10.27], [1.47, 6.54, 10.94], [-1.36, 6.55, 10.93], [4.05, 6.44, 11.01], [6.88, 6.31, 11.0], [2.58, 2.22, 11.27], [5.59, 8.21, 11.16], [-1.49, 4.21, 11.86], [1.49, 4.21, 11.98], [1.3, 10.27, 11.77], [2.67, 5.95, 12.94], [4.35, 9.26, 12.5], [1.44, 7.84, 13.12], [6.89, 7.89, 13.02], [1.24, 2.03, 13.15], [-2.53, 5.96, 13.19], [3.98, 10.28, 14.44], [-1.09, 4.19, 14.17], [3.75, 4.26, 14.17], [1.37, 4.16, 14.26], [5.45, 8.47, 14.74], [2.79, 2.19, 14.84], [1.43, 6.35, 15.15], [4.0, 6.63, 15.03], [6.72, 6.58, 15.22], [-1.39, 6.52, 15.3], [5.36, 4.79, 15.87], [-0.08, 4.8, 16.09], [1.36, 3.01, 16.46], [4.04, 8.99, 16.55], [1.34, 8.98, 16.62], [6.7, 9.01, 16.6], [2.73, 7.16, 17.01], [-0.01, 1.17, 17.08], [4.05, 5.41, 17.67], [6.67, 5.4, 17.71], [1.34, 5.43, 17.75], [-1.4, 5.43, 17.78], [2.7, 3.64, 18.34], [5.32, 9.64, 18.38], [1.36, 7.8, 18.87], [1.34, 1.83, 18.87], [4.0, 7.79, 18.88], [6.69, 7.82, 18.89], [5.35, 6.03, 19.52], [-0.01, 6.07, 19.54], [-1.36, 4.28, 20.12], [4.01, 10.28, 20.15], [1.34, 4.26, 20.14], [4.01, 4.24, 20.16], [-0.02, 2.45, 20.63], [2.68, 8.43, 20.65], [6.7, 6.67, 21.3], [4.03, 6.66, 21.31], [-1.35, 6.72, 21.34], [1.31, 6.69, 21.37], [5.38, 10.94, 21.9], [2.67, 4.9, 21.95], [-1.38, 3.1, 22.41], [4.05, 9.07, 22.43], [1.3, 3.08, 22.51], [4.04, 3.05, 22.51], [5.37, 7.29, 23.12], [-0.04, 7.33, 23.14], [12.06, 11.66, 2.28], [9.45, 11.46, 2.3], [6.68, 11.5, 2.35], [14.8, 11.5, 2.42], [8.09, 13.25, 3.01], [13.54, 13.27, 3.2], [12.1, 15.04, 3.59], [9.42, 9.03, 3.64], [12.09, 9.04, 3.68], [6.76, 9.03, 3.73], [10.73, 10.89, 4.14], [13.49, 16.88, 4.19], [9.41, 12.65, 4.82], [6.78, 12.63, 4.83], [12.11, 12.64, 4.84], [14.86, 12.63, 4.86], [10.76, 14.43, 5.48], [8.14, 8.39, 5.5], [12.11, 10.23, 5.96], [12.14, 16.23, 5.99], [9.46, 10.23, 5.99], [6.77, 10.22, 5.98], [8.11, 12.01, 6.64], [13.47, 12.0, 6.59], [14.84, 13.77, 7.22], [9.46, 7.75, 7.26], [12.13, 13.8, 7.25], [9.45, 13.82, 7.28], [13.51, 15.6, 7.74], [10.8, 9.59, 7.76], [6.77, 11.38, 8.42], [9.46, 11.39, 8.42], [14.84, 11.38, 8.37], [12.15, 11.39, 8.37], [8.11, 7.09, 9.06], [10.8, 13.16, 9.07], [14.86, 14.98, 9.53], [9.45, 8.95, 9.55], [12.19, 14.99, 9.62], [9.42, 15.0, 9.65], [8.14, 10.76, 10.22], [13.5, 10.77, 10.08], [9.47, 12.58, 10.87], [6.65, 12.5, 10.87], [12.18, 12.56, 10.84], [14.9, 12.36, 10.94], [10.77, 8.37, 11.3], [13.61, 14.28, 11.26], [6.63, 10.23, 11.85], [9.52, 10.28, 12.02], [10.69, 15.97, 12.38], [10.86, 12.03, 12.9], [12.11, 14.01, 12.97], [9.48, 13.95, 12.99], [14.99, 13.88, 13.04], [9.38, 8.09, 13.17], [5.39, 11.75, 13.34], [12.27, 16.34, 14.12], [7.11, 10.18, 14.16], [11.87, 10.28, 14.4], [9.5, 10.25, 14.26], [13.53, 14.44, 14.78], [10.83, 8.22, 14.92], [9.48, 12.4, 15.2], [12.1, 12.64, 15.19], [14.84, 12.6, 15.28], [6.71, 12.52, 15.28], [13.39, 10.9, 16.08], [8.03, 10.8, 16.12], [9.42, 9.01, 16.52], [12.12, 15.06, 16.52], [9.43, 15.02, 16.55], [14.79, 15.04, 16.62], [10.8, 13.21, 17.03], [8.01, 7.16, 17.07], [12.07, 11.45, 17.82], [14.78, 11.47, 17.79], [9.44, 11.46, 17.77], [6.7, 11.45, 17.78], [10.75, 9.64, 18.4], [13.41, 15.67, 18.38], [9.43, 13.85, 18.86], [9.39, 7.83, 18.88], [12.09, 13.84, 18.89], [14.78, 13.85, 18.89], [13.44, 12.08, 19.57], [8.08, 12.1, 19.55], [6.72, 10.3, 20.12], [12.08, 16.3, 20.14], [9.4, 10.28, 20.17], [12.09, 10.26, 20.19], [8.04, 8.46, 20.64], [10.75, 14.46, 20.65], [14.79, 12.71, 21.33], [12.1, 12.69, 21.34], [6.73, 12.74, 21.34], [9.39, 12.72, 21.37], [13.46, 16.96, 21.9], [10.75, 10.92, 21.96], [6.7, 9.12, 22.42], [12.13, 15.1, 22.43], [9.38, 9.1, 22.51], [12.12, 9.07, 22.52], [13.45, 13.32, 23.13], [8.04, 13.35, 23.14], [2.51, 9.52, 13.13]]}, "notes_on_the_results": {"doubts": ["For B as an interstitial, at the boundary: its route along [001] passes a form with an atom on another element's site, and such routes weren't sought systematically.", "For B as an interstitial, at the boundary: its route along [1-20] passes a form with an atom on another element's site, and such routes weren't sought systematically.", "For B as an interstitial, in the perfect crystal: its lowest form also has Ni of the clean cell over 0.7 Å from any site, as when the guest pushes an atom aside or takes its place. Its routes don't pass that form, so its barriers assume equilibrium between the forms, and leaving it may take more."]}, "run_times": ["search for forms and paths on the learned potential PET-MAD (253 atoms): 19,242 s on 16 vCPUs (AMD EPYC).", "r²SCAN relaxations of forms, paths and saddles in the DFT code, 7 runs (253 atoms): 15 to 143 s each on one H100.", "force constants on the learned potential PET-MAD, from which DFT's optimiser starts, 6 runs (253 atoms): 99 to 506 s each on 8 vCPUs (AMD EPYC, Intel Xeon).", "search for forms and paths on the learned potential PET-MAD, 16 runs (97 to 253 atoms): 2 to 1,284 s each on 8 vCPUs (AMD EPYC, Intel Xeon).", "r²SCAN single point, with a search for lower electronic states, in the DFT code, 11 runs (253 atoms): 58 to 68 s each on one H100.", "PBEsol stresses of the perfect crystal, for its lattice, in the DFT code (3 atoms): 6 s on 16 vCPUs (AMD EPYC).", "PBEsol single point, with a search for lower electronic states, in the DFT code, 3 runs (253 atoms): 29 to 37 s each on one H100.", "RPBE stresses of the perfect crystal, for its lattice, in the DFT code (3 atoms): 6 s on 16 vCPUs (AMD EPYC).", "RPBE single point, with a search for lower electronic states, in the DFT code, 3 runs (253 atoms): 30 to 43 s each on one H100.", "r²SCAN single point, with a search for lower electronic states, in the DFT code (252 atoms): 59 s on one H200.", "PBEsol single point, with a search for lower electronic states, in the DFT code (252 atoms): 736 s on 16 vCPUs (AMD EPYC).", "RPBE single point, with a search for lower electronic states, in the DFT code (252 atoms): 974 s on 16 vCPUs (AMD EPYC).", "r²SCAN relaxations of forms, paths and saddles in the DFT code, 16 runs (97 atoms): 53 to 2,184 s each on 8 vCPUs (AMD EPYC, AMD EPYC 9755).", "r²SCAN single point, with a search for lower electronic states, in the DFT code, 7 runs (96 to 97 atoms): 488 to 622 s each on 8 vCPUs (AMD EPYC, AMD EPYC 9755).", "PBEsol single point, with a search for lower electronic states, in the DFT code, 7 runs (96 to 97 atoms): 174 to 256 s each on 8 vCPUs (AMD EPYC, AMD EPYC 9755, Intel Xeon).", "RPBE single point, with a search for lower electronic states, in the DFT code, 7 runs (96 to 97 atoms): 187 to 305 s each on 8 vCPUs (AMD EPYC, AMD EPYC 9755, Intel Xeon)."]}